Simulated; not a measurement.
{"material": "Pmc2₁ ScAlN₂(110) [wurtzite (10-10)] on R3m BaTiO₃(11-20)", "family": "junctions of semiconductors and insulators", "design": {"substrate": "BaTiO3 R3m", "film": "ScAlN2", "fit": 1}, "method": "One abrupt interface between two stoichiometric slabs in vacuum, at 0 K, with the film strained to the substrate. Indices are on the axes of each space group's standard setting. Each crystal was relaxed beforehand in r²SCAN+rVV10 in VASP. The learned potential PET-MAD ranked its faces and endings, and with D3 chose the arrangement, and but for magnetic metals and some other magnets set the film's thinning and inner displacements and each slab's far face, which DFT holds as they are. r²SCAN+rVV10 in our DFT code (PAW, 480 eV, dipole correction) relaxed up to 6 Å on each side of the interface, and the same atoms of each slab alone, for up to three pairs of endings. The values are those of the pair with the highest work of separation less the cost of its two cuts, which is the potential's less what the bare slabs gain in DFT. Band edges are those of the unstrained bulk crystals in HSE06, plus any spin–orbit shift from r²SCAN in VASP, lined up by the atoms' potentials in each slab's middle, and followed to the interface along any field there.", "check_against_measurements": {"summary": "The valence offsets were compared with published measurements on 103 pairs, whatever face was measured, and the conduction offsets on 40, many of them derived from measured gaps. They were 0.91 and 0.93 eV off (root mean square). Half of the valence offsets were within 0.38 eV, but 19 missed by over 1 eV, and the worst by 3.9 eV. Sorted afterwards, those with a face that is said to be made neutral by a partly filled plane, or with a warning of a field, did no better than predicting no change, and those with a gap of over 6 eV were about 1.2 eV off. The work and the dipole are unchecked. About a fifth of the library was added after this comparison: most of its magnets, ordered alloys and semimetals, every crystal of over 24 atoms, and those with Pr, Nd or a noble gas.", "properties": {"valence offset": {"bar": "missed, with a mean error in a change of 0.92 eV, against a bar of 0.35 and 1.76 for predicting no change", "least_change_taken_as_resolved": "0.95 eV"}, "conduction offset": {"bar": "missed, with a mean error in a change of 0.70 eV, against a bar of 0.35 and 1.42 for predicting no change", "least_change_taken_as_resolved": "0.95 eV"}}}, "warnings": ["ScAlN₂ is a small ordered cell, which stands for a crystal whose mixed atoms are usually disordered. Its gap and band edges may differ from a random one's by a few tenths of an eV.", "Nothing tests how far the two crystals would react in time, or whether this interface could be grown. Other faces, endings or oxygen contents can give very different values."], "caution": "Some of these results are doubtful; see the notes after them.", "substrate": {"formula": "BaTiO3", "space_group": "R3m", "lattice_lengths_A": [5.654, 5.654, 6.944], "face": "(11-20)", "cells_in_the_ending": 1, "outer_planes_before_relaxing": "O, BaTiO at 1.4 Å, O₂ at 2.8 Å (the cut goes through a plane of O₂, and leaves it partly filled, with O)", "on_the_relaxed_bare_face": "each element's outermost atom lies at a depth of 0.0 Å for O, 1.0 Å for Ba and 1.2 Å for Ti", "hse06_gap_eV": 3.67, "r2scan_rvv10_gap_without_spin_orbit_coupling_eV": 2.6, "spin_orbit_coupling_included": true, "bare_ionisation_energy_eV": 7.01, "bare_electron_affinity_eV": 3.35}, "film": {"formula": "ScAlN2", "space_group": "Pmc2_1", "lattice_lengths_A": [3.322, 5.916, 4.934], "face": "(110)", "cells_in_the_ending": 1, "outer_planes_before_relaxing": "ScAlN₂, ScAlN₂ at 1.0 Å, ScAlN₂ at 3.0 Å", "on_the_relaxed_bare_face": "each element's outermost atom lies at a depth of 0.0 Å for Sc, 0.1 Å for N and 0.4 Å for Al", "note": "The lattice lengths are the unstrained crystal's, and the bare levels the strained film's.", "hse06_gap_eV": 4.21, "r2scan_rvv10_gap_without_spin_orbit_coupling_eV": 3.37, "spin_orbit_coupling_included": false, "bare_ionisation_energy_eV": 5.2, "bare_electron_affinity_eV": 0.99}, "fit": "2 cells of ScAlN₂(110) on 3 of BaTiO₃(11-20), with [1-10] along [2-201], in 68.0 Å² and 217 atoms; the film is strained by +2.1% and −0.5% in the plane and −1.1% along its normal", "values": {"valence_offset_eV": 2.64, "conduction_offset_eV": 3.19, "work_of_separation_J_per_m2": 1.49, "shortest_distance_across_A": 1.84, "interface_dipole_eV": 0.83, "alignment": "staggered (type II), with the lower conduction edge in BaTiO₃ and the higher valence edge in ScAlN₂"}, "standard_errors": {}, "definitions": {"valence_offset_eV": "The film's valence edge less the substrate's.", "conduction_offset_eV": "The film's conduction edge less the substrate's.", "work_of_separation_J_per_m2": "The energy to part the interface into two relaxed slabs, with the film still strained.", "shortest_distance_across_A": "The shortest distance between an atom of the substrate and one of the film.", "interface_dipole_eV": "How far joining raises the film's levels against the substrate's, from where a common vacuum level puts them."}, "search": ["the learned potential PET-MAD, with D3's dispersion, relaxed 32 placings, and has a work of separation of 1.67 J/m² for this one", "BaTiO₃ ends, before relaxing and in one cell of its face, in O, BaTiO at 1.4 Å, O₂ at 2.8 Å (the cut goes through a plane of O₂, and leaves it partly filled, with O)", "ScAlN₂ ends, before relaxing and in one cell of its face, in ScAlN₂, ScAlN₂ at 1.0 Å, ScAlN₂ at 3.0 Å", "ScAlN₂'s indices are on its ordered cell's axes, and its (110) is the (10-10) face of its parent wurtzite"], "other_endings": [], "bonding": "shortest distance across 1.84 Å (Al–O, the film's atom first); contacts within 1.17 times their covalent radii and 0.7 Å of both atoms' shortest: Al–O 2.9 per nm² at 1.84–1.87 Å, Sc–O 2.9 per nm² at 2.05–2.39 Å, N–Ba 4.4 per nm² at 2.67–3.33 Å", "structure": {"cell_A": [[-3.986, 5.664, 0.0], [-8.018, -5.664, 0.0], [0.0, 0.0, 53.76]], "symbols": "O Ba Ti O O O Ba Ti O O O Ba Ti O O O Ba Ti O O O Ba Ti O O O Ba Ti O O O Ba Ti O O O Ba Ti O O O Ba Ti O O O Ba Ti O O O Ba Ti O O O Ba Ti O O O Ba Ti O O O Ba Ti O O O Ba Ti O O O Ba Ti O O O Ba Ti O O O Ba Ti O O O Ba Ti O O O Ba Ti O O O Ba Ti O O N Sc Al N N Al Sc N N Sc Al N N Al Sc N N Sc Al N N Al Sc N N Sc Al N N Al Sc N N Sc Al N N Al Sc N N Sc Al N N Al Sc N N Sc Al N N Al Sc N N Sc Al N N Al Sc N N Sc Al N N Al Sc N N Sc Al N N Al Sc N N Sc Al N N Al Sc N N Sc Al N N Al Sc N N Sc Al N N Al Sc N N Sc Al N N Al Sc N", "substrate_atoms": 105, "positions_from_the_learned_potential_A": [[-2.04, -1.43, 7.33], [-4.01, 5.64, 8.36], [-6.0, 3.03, 8.59], [-4.04, 2.67, 8.51], [-6.03, 4.16, 10.0], [-6.05, 1.24, 9.85], [-4.0, 2.82, 11.36], [-5.95, 0.08, 11.3], [-0.08, -0.05, 11.31], [-6.04, 1.34, 12.73], [-6.03, 4.17, 12.76], [-3.99, 5.66, 14.16], [-5.96, 2.89, 14.16], [-4.06, 2.77, 14.16], [-6.03, 4.17, 15.55], [-6.04, 1.34, 15.59], [-4.0, 2.83, 16.98], [-5.96, 0.05, 16.98], [-4.05, 5.6, 16.98], [-6.04, 1.34, 18.38], [-6.03, 4.17, 18.41], [-3.99, 5.66, 19.81], [-5.96, 2.89, 19.81], [-4.06, 2.77, 19.81], [-6.03, 4.14, 21.25], [-6.03, 1.32, 21.27], [-3.97, 2.81, 22.58], [-5.94, -0.03, 22.57], [-4.06, 5.57, 22.7], [-6.03, 1.29, 24.04], [-6.02, 4.23, 24.23], [-0.15, -0.08, 25.59], [-5.9, 2.6, 25.3], [-4.0, 2.68, 25.35], [-6.2, 1.66, 26.78], [-10.04, -1.43, 7.33], [-8.02, -0.02, 8.36], [-10.02, -2.63, 8.59], [-8.06, -3.0, 8.51], [-10.05, -1.51, 10.0], [-2.04, 1.24, 9.85], [-8.01, -2.84, 11.36], [-1.94, 0.08, 11.3], [-8.08, -0.05, 11.31], [-2.04, 1.34, 12.73], [-10.05, -1.49, 12.76], [-8.01, -0.0, 14.16], [-9.97, -2.78, 14.16], [-8.08, -2.89, 14.16], [-10.05, -1.49, 15.55], [-2.04, 1.34, 15.59], [-8.01, -2.84, 16.98], [-1.96, 0.05, 16.98], [-8.07, -0.06, 16.98], [-2.04, 1.34, 18.38], [-10.05, -1.49, 18.41], [-8.01, -0.0, 19.81], [-9.97, -2.78, 19.81], [-8.08, -2.89, 19.81], [-10.04, -1.49, 21.23], [-2.04, 1.31, 21.3], [-8.05, -2.87, 22.61], [-1.94, 0.04, 22.7], [-8.1, -0.02, 22.67], [-2.01, 1.33, 24.09], [-9.95, -1.51, 24.07], [-8.07, -0.0, 25.8], [-10.08, -2.67, 25.44], [-8.32, -3.14, 26.01], [-10.26, -1.41, 26.76], [-6.04, -1.43, 7.33], [-4.02, -0.02, 8.36], [-6.01, -2.63, 8.59], [-8.04, 2.67, 8.51], [-6.05, -1.51, 10.0], [-10.05, 1.24, 9.85], [-8.0, 2.82, 11.36], [-9.95, 0.08, 11.3], [-4.08, -0.05, 11.31], [-10.04, 1.34, 12.73], [-6.05, -1.49, 12.76], [-4.0, -0.0, 14.16], [-5.97, -2.78, 14.16], [-8.06, 2.77, 14.16], [-6.05, -1.49, 15.55], [-10.04, 1.34, 15.59], [-8.0, 2.83, 16.98], [-9.97, 0.05, 16.98], [-4.07, -0.06, 16.98], [-10.04, 1.34, 18.38], [-6.05, -1.49, 18.41], [-4.0, -0.0, 19.81], [-5.97, -2.78, 19.81], [-8.06, 2.77, 19.81], [-6.05, -1.47, 21.21], [-10.05, 1.37, 21.33], [-7.96, 2.81, 22.59], [-9.95, 0.08, 22.69], [-4.09, -0.09, 22.69], [-10.15, 1.27, 24.21], [-6.15, -1.57, 23.93], [-3.85, 0.01, 25.67], [-5.87, -2.68, 25.32], [-4.09, -2.88, 25.28], [-5.87, -1.34, 26.53], [-3.82, -1.9, 46.26], [-2.17, -0.8, 46.43], [-4.24, 1.88, 46.0], [-5.6, 0.79, 46.36], [-2.73, 0.97, 45.54], [-9.16, -3.63, 45.5], [-7.04, 1.97, 45.52], [-4.81, 3.55, 45.43], [-4.89, -0.57, 43.54], [-3.08, 0.61, 43.51], [-5.14, 3.33, 43.51], [-6.6, 2.15, 43.5], [-3.75, 2.37, 42.69], [-10.17, -2.28, 42.62], [-4.03, -2.31, 42.62], [-1.77, -0.77, 42.58], [-5.88, 0.8, 40.71], [-4.08, 2.01, 40.69], [-2.11, -0.96, 40.68], [-3.59, -2.14, 40.62], [-4.73, 3.76, 39.82], [-11.15, -0.9, 39.76], [-5.01, -0.93, 39.75], [-2.75, 0.61, 39.73], [-6.83, 2.16, 37.85], [-5.03, 3.37, 37.83], [-3.06, 0.4, 37.82], [-4.54, -0.78, 37.76], [-1.69, -0.55, 36.95], [-8.12, -5.21, 36.89], [-5.97, 0.43, 36.88], [-3.71, 1.96, 36.86], [-3.8, -2.15, 34.99], [-2.0, -0.94, 34.97], [-4.02, 1.75, 34.95], [-5.5, 0.58, 34.9], [-2.65, 0.81, 34.09], [-9.07, -3.85, 34.03], [-6.92, 1.78, 34.02], [-4.67, 3.32, 34.0], [-4.75, -0.8, 32.14], [-2.96, 0.44, 32.09], [-4.96, 3.15, 32.05], [-6.46, 2.0, 32.05], [-3.63, 2.15, 31.2], [-10.06, -2.51, 31.23], [-3.84, -2.45, 31.12], [-1.65, -0.94, 31.09], [-5.71, 0.59, 29.36], [-3.88, 1.81, 29.12], [-1.94, -1.04, 29.04], [-3.47, -2.19, 29.07], [-4.59, 3.56, 28.32], [-11.01, -1.23, 28.45], [-5.24, -1.27, 28.46], [-2.36, 0.61, 28.09], [-7.83, -4.73, 46.26], [-6.17, -3.63, 46.43], [-8.25, -0.95, 46.0], [-9.61, -2.04, 46.36], [-6.74, -1.86, 45.54], [-5.15, -0.8, 45.5], [-11.05, -0.86, 45.52], [-8.82, 0.72, 45.43], [-8.9, -3.4, 43.54], [-7.09, -2.23, 43.51], [-9.15, 0.5, 43.51], [-10.61, -0.69, 43.5], [-7.76, -0.47, 42.69], [-6.16, 0.56, 42.62], [-8.03, -5.14, 42.62], [-5.78, -3.6, 42.58], [-9.88, -2.03, 40.71], [-8.09, -0.82, 40.69], [-6.11, -3.79, 40.68], [-7.6, -4.97, 40.62], [-8.73, 0.93, 39.82], [-7.14, 1.93, 39.76], [-9.02, -3.76, 39.75], [-6.76, -2.23, 39.73], [-10.84, -0.68, 37.85], [-9.04, 0.54, 37.83], [-7.07, -2.44, 37.82], [-8.55, -3.61, 37.76], [-5.7, -3.38, 36.95], [-4.11, -2.38, 36.89], [-9.97, -2.41, 36.88], [-7.72, -0.87, 36.86], [-7.81, -4.98, 34.99], [-6.01, -3.77, 34.97], [-8.03, -1.08, 34.95], [-9.51, -2.25, 34.9], [-6.66, -2.02, 34.09], [-5.06, -1.02, 34.03], [-10.93, -1.05, 34.02], [-8.67, 0.49, 34.0], [-8.76, -3.63, 32.13], [-6.94, -2.41, 32.05], [-9.01, 0.3, 32.15], [-10.51, -0.87, 32.04], [-7.61, -0.6, 31.35], [-6.0, 0.38, 31.23], [-7.94, -5.35, 31.1], [-5.58, -3.83, 31.2], [-9.74, -2.25, 29.39], [-8.07, -0.88, 29.4], [-5.93, -4.05, 29.3], [-7.43, -5.18, 29.06], [-8.54, 0.85, 28.32], [-6.93, 1.77, 28.45], [-8.68, -3.67, 28.27], [-6.82, -2.44, 28.91]], "relaxed_positions_A": [[-2.04, -1.43, 7.33], [-4.01, 5.64, 8.36], [-6.0, 3.03, 8.59], [-4.04, 2.67, 8.51], [-6.03, 4.16, 10.0], [-6.05, 1.24, 9.85], [-4.0, 2.82, 11.36], [-5.95, 0.08, 11.3], [-0.08, -0.05, 11.31], [-6.04, 1.34, 12.73], [-6.03, 4.17, 12.76], [-3.99, 5.66, 14.16], [-5.96, 2.89, 14.16], [-4.06, 2.77, 14.16], [-6.03, 4.17, 15.55], [-6.04, 1.34, 15.59], [-4.0, 2.83, 16.98], [-5.96, 0.05, 16.98], [-4.05, 5.6, 16.98], [-6.04, 1.34, 18.38], [-6.03, 4.17, 18.41], [-3.99, 5.66, 19.81], [-5.96, 2.89, 19.81], [-4.06, 2.77, 19.81], [-6.03, 4.13, 21.22], [-6.03, 1.32, 21.24], [-3.97, 2.81, 22.59], [-5.94, -0.02, 22.59], [-4.05, 5.58, 22.66], [-6.03, 1.3, 24.03], [-6.02, 4.24, 24.17], [-0.15, -0.08, 25.62], [-5.9, 2.61, 25.31], [-4.0, 2.69, 25.31], [-6.2, 1.66, 26.77], [-10.04, -1.43, 7.33], [-8.02, -0.02, 8.36], [-10.02, -2.63, 8.59], [-8.06, -3.0, 8.51], [-10.05, -1.51, 10.0], [-2.04, 1.24, 9.85], [-8.01, -2.84, 11.36], [-1.94, 0.08, 11.3], [-8.08, -0.05, 11.31], [-2.04, 1.34, 12.73], [-10.05, -1.49, 12.76], [-8.01, -0.0, 14.16], [-9.97, -2.78, 14.16], [-8.08, -2.89, 14.16], [-10.05, -1.49, 15.55], [-2.04, 1.34, 15.59], [-8.01, -2.84, 16.98], [-1.96, 0.05, 16.98], [-8.07, -0.06, 16.98], [-2.04, 1.34, 18.38], [-10.05, -1.49, 18.41], [-8.01, -0.0, 19.81], [-9.97, -2.78, 19.81], [-8.08, -2.89, 19.81], [-10.04, -1.5, 21.19], [-2.04, 1.31, 21.27], [-8.05, -2.87, 22.61], [-1.93, 0.03, 22.72], [-8.1, -0.02, 22.64], [-2.0, 1.33, 24.07], [-9.96, -1.5, 24.04], [-8.07, -0.01, 25.79], [-10.07, -2.66, 25.42], [-8.28, -3.12, 25.95], [-10.25, -1.43, 26.75], [-6.04, -1.43, 7.33], [-4.02, -0.02, 8.36], [-6.01, -2.63, 8.59], [-8.04, 2.67, 8.51], [-6.05, -1.51, 10.0], [-10.05, 1.24, 9.85], [-8.0, 2.82, 11.36], [-9.95, 0.08, 11.3], [-4.08, -0.05, 11.31], [-10.04, 1.34, 12.73], [-6.05, -1.49, 12.76], [-4.0, -0.0, 14.16], [-5.97, -2.78, 14.16], [-8.06, 2.77, 14.16], [-6.05, -1.49, 15.55], [-10.04, 1.34, 15.59], [-8.0, 2.83, 16.98], [-9.97, 0.05, 16.98], [-4.07, -0.06, 16.98], [-10.04, 1.34, 18.38], [-6.05, -1.49, 18.41], [-4.0, -0.0, 19.81], [-5.97, -2.78, 19.81], [-8.06, 2.77, 19.81], [-6.05, -1.47, 21.18], [-10.05, 1.37, 21.3], [-7.96, 2.81, 22.6], [-9.94, 0.09, 22.71], [-4.1, -0.09, 22.66], [-10.13, 1.28, 24.18], [-6.15, -1.57, 23.91], [-3.81, 0.03, 25.71], [-5.87, -2.66, 25.33], [-4.08, -2.85, 25.28], [-5.85, -1.29, 26.5], [-3.83, -1.88, 46.24], [-2.18, -0.78, 46.41], [-4.25, 1.89, 45.98], [-5.61, 0.8, 46.33], [-2.74, 0.99, 45.52], [-9.17, -3.62, 45.48], [-7.05, 1.99, 45.5], [-4.82, 3.56, 45.4], [-4.9, -0.55, 43.51], [-3.09, 0.62, 43.49], [-5.15, 3.34, 43.48], [-6.61, 2.16, 43.47], [-3.76, 2.38, 42.67], [-10.18, -2.26, 42.6], [-4.04, -2.3, 42.6], [-1.78, -0.76, 42.55], [-5.89, 0.81, 40.69], [-4.09, 2.03, 40.67], [-2.12, -0.95, 40.66], [-3.6, -2.12, 40.6], [-4.74, 3.78, 39.79], [-11.16, -0.89, 39.74], [-5.02, -0.92, 39.72], [-2.77, 0.62, 39.7], [-6.84, 2.17, 37.83], [-5.05, 3.38, 37.81], [-3.07, 0.41, 37.8], [-4.56, -0.76, 37.74], [-1.71, -0.53, 36.93], [-8.13, -5.19, 36.87], [-5.98, 0.44, 36.86], [-3.72, 1.98, 36.84], [-3.81, -2.14, 34.96], [-2.02, -0.92, 34.94], [-4.03, 1.77, 34.93], [-5.51, 0.59, 34.87], [-2.66, 0.83, 34.07], [-9.08, -3.84, 34.01], [-6.93, 1.8, 34.0], [-4.68, 3.34, 33.98], [-4.76, -0.78, 32.1], [-2.97, 0.46, 32.07], [-4.98, 3.16, 32.04], [-6.47, 2.02, 32.02], [-3.65, 2.17, 31.17], [-10.08, -2.5, 31.22], [-3.86, -2.45, 31.1], [-1.65, -0.92, 31.05], [-5.73, 0.61, 29.33], [-3.9, 1.85, 29.1], [-1.95, -1.02, 29.04], [-3.48, -2.17, 29.04], [-4.61, 3.6, 28.25], [-11.02, -1.21, 28.44], [-5.25, -1.24, 28.46], [-2.39, 0.65, 28.05], [-7.84, -4.71, 46.24], [-6.19, -3.61, 46.41], [-8.26, -0.94, 45.98], [-9.62, -2.03, 46.33], [-6.75, -1.84, 45.52], [-5.16, -0.79, 45.48], [-11.06, -0.85, 45.5], [-8.83, 0.73, 45.4], [-8.91, -3.38, 43.51], [-7.1, -2.21, 43.49], [-9.16, 0.51, 43.48], [-10.62, -0.67, 43.47], [-7.77, -0.45, 42.67], [-6.17, 0.57, 42.6], [-8.05, -5.13, 42.6], [-5.79, -3.59, 42.55], [-9.9, -2.02, 40.69], [-8.1, -0.81, 40.67], [-6.13, -3.78, 40.66], [-7.61, -4.95, 40.6], [-8.75, 0.94, 39.79], [-7.15, 1.94, 39.74], [-9.03, -3.75, 39.72], [-6.78, -2.21, 39.7], [-10.85, -0.66, 37.83], [-9.06, 0.55, 37.81], [-7.08, -2.42, 37.8], [-8.57, -3.6, 37.74], [-5.72, -3.36, 36.93], [-4.12, -2.36, 36.87], [-9.99, -2.39, 36.86], [-7.73, -0.85, 36.84], [-7.82, -4.97, 34.96], [-6.02, -3.75, 34.94], [-8.04, -1.06, 34.93], [-9.52, -2.24, 34.87], [-6.67, -2.01, 34.07], [-5.08, -1.0, 34.01], [-10.94, -1.03, 34.0], [-8.69, 0.51, 33.98], [-8.77, -3.61, 32.1], [-6.96, -2.38, 32.04], [-9.03, 0.31, 32.13], [-10.53, -0.86, 32.01], [-7.63, -0.58, 31.32], [-6.02, 0.39, 31.21], [-7.95, -5.32, 31.08], [-5.59, -3.82, 31.16], [-9.76, -2.22, 29.38], [-8.1, -0.86, 29.38], [-5.96, -4.03, 29.28], [-7.45, -5.16, 29.02], [-8.57, 0.87, 28.26], [-6.96, 1.78, 28.44], [-8.71, -3.64, 28.25], [-6.84, -2.41, 28.84]], "largest_force_eV_per_A": 0.046}, "notes_on_the_results": {"warnings": ["BaTiO₃'s bare levels, and so the dipole, are those of its partly filled plane, and may be far from a real surface's. So may the line-up, where the crystals hardly bond.", "The joined cell has rearranged, moving an atom of O in BaTiO₃ by 2.5 Å, and another search could end elsewhere.", "The crystals have begun to react or mix, and the values include that. These atoms have lost at least half of their shortest bonds to their own crystal, and are bonded to the other: 1 O of BaTiO₃ (from Ti to Sc)."]}, "run_times": ["structure search with the learned potential PET-MAD and D3 (217 atoms): 471 s on 16 vCPUs (Intel Xeon).", "r²SCAN+rVV10 potentials and edges of a bulk crystal in our DFT code, 2 runs (5 to 8 atoms): 4 to 8 s each on 16 vCPUs (AMD EPYC, Intel Xeon).", "HSE06 band edges of a bulk crystal in our DFT code, 2 runs (5 to 8 atoms): 5 to 6 s each on 16 vCPUs (AMD EPYC).", "r²SCAN+rVV10 relaxation of a slab in our DFT code, 3 runs (105 to 217 atoms): 60 to 417 s each on 16 vCPUs (Intel Xeon).", "r²SCAN+rVV10 single point of a slab in our DFT code, 3 runs (105 to 217 atoms): 35 to 241 s each on 16 vCPUs (Intel Xeon)."]}